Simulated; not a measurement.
{"subject": "Diffusion of H along the Σ13 (431)[-111] symmetric tilt boundary of Mo (bcc)", "series": ["Solutes and the host's own atoms diffusing along the Σ13 (431)[-111] symmetric tilt boundary of Mo (bcc), in which the moving element changes", "Diffusion of H along grain boundaries of Mo (bcc), in which the boundary changes", "Diffusion of H along the Σ13 (431)[-111] symmetric tilt boundary of metals, in which the host changes"], "method": "Plane-wave PAW r²SCAN, at a cutoff of 510 eV, with no spin–orbit coupling, zero-point energy, tunnelling or entropy. The periodic cell has 160 sites and one defect, 10.3 Å from its images. Its size is fixed, as are the atoms at its second boundary, 12.6 Å away. The perfect crystal's cell has 128 sites, and meshes that are about as dense. A learned potential proposed the defect's forms and the hops between them, some of several atoms at once, within about 4.5 Å of the boundary. An optimiser of ours then relaxed on r²SCAN's forces the forms that might be lowest, and the forms and saddles of the lowest routes, aiming at 0.03 eV/Å, on 4 k-points and with a Gaussian smearing of 0.25 eV. Those runs had no spin. Hops in which atoms pass from site to site in a ring round the cell were left out. Each relaxed hop was traced from end to end, in steps that move no atom by more than about 0.7 Å, so a short one may have no points but its ends and its top. No frequencies were calculated. Each energy is a single point on 24 k-points, with a search for lower electronic states, extrapolated from a smearing of 0.15 eV. There the program solves a few k-points and interpolates to the rest, and the search's trials take a coarser mesh. The other methods are such single points on r²SCAN's deciding structures, on 24 k-points, scaled to their own volume of Mo: PBEsol (480 eV, lengths × 0.9932) and RPBE (480 eV, lengths × 1.008). Lengths, charges and moments are r²SCAN's. A route is a chain of hops that carries H on without end, at least partly along the named direction, and its migration barrier is its highest point over that defect's lowest form. Each activation energy counts from the lowest state in its own cell, so where the boundary binds the mover it can have a higher one than the crystal and still carry more. An activation energy adds the cost of forming that defect from the lowest state of H in the same cell, with the host's atoms taken from or given to the perfect crystal. H was made to travel only as an interstitial.", "known_errors": "In random cases without a gap, a second search, twice as hard and on another potential, changed the easiest direction's value by 0.03 eV on average (2% of the mean value), and by over 0.1 eV in 4 of 32, and the other direction's by 0.02 eV on average (1% of the mean value), and by over 0.1 eV in 3 of 32. In tests, mostly of metals' grain boundaries, a new search in a cell of about twice the area changed the easiest direction's value by 0.15 eV on average (8% of the mean value), and by over 0.1 eV in 7 of 12, and the other direction's by 0.13 eV on average (6% of the mean value), and by over 0.1 eV in 3 of 11. One ordered boundary or interface at 0 K isn't a real one, which is more disordered and has many routes.", "lab_check": "This sort missed its lab check, of activation energies in metals. Differences between guests in one metal were off by 0.41 eV, or 148% of their measured size. Differences between metals' self-diffusion were off by 0.50 eV, or 54% of their measured size. Most guests' measurements are of the triple product, which includes segregation, and were compared with the route's top over the guest in the perfect crystal. The median of three of our higher-energy boundaries stood for a polycrystal. Each was taken in its easiest direction, though a real polycrystal needs the harder ones too.", "clean_boundary": {"method": "r²SCAN", "crystal": "bcc", "sigma": 13, "disorientation_deg": 27.8, "energy_J_m2": 1.931, "excess_volume_A": 0.25, "work_of_separation_J_m2": 4.53, "roomiest_hole_radius_A": 2.06, "roomiest_hole_radius_in_the_bulk_A": 1.76, "repeat_in_coincidence_cells": 1, "found_by": "A search of 2,399 trials on interatomic potentials, ranked by the learned PET-MAD, varied the grains' slide, the boundary's number of atoms and its repeat, at the crystal's composition. r²SCAN relaxed the lowest candidates, and this is the lowest of those that ended soundly, or the simplest that ties with it."}, "in_the_perfect_crystal": [{"defect": "H on a site", "searched": {"PET-MAD": {"starts": 5, "forms": 1}, "r²SCAN": {"forms": 1}}, "forms": [{"form": "A", "H": {"neighbours_A": {"Mo": [1.88, 2.21, 2.23, 2.26, 2.28]}, "next_atom_beyond_those_A": 3.34, "Voronoi_volume_A3": 13.6, "from_the_nearest_Mo_site_A": 1.26, "Bader_charge_e": -0.41}, "over_the_lowest_form_eV": {"r²SCAN": 0.0}}], "lowest_form_over_the_lowest_state_of_H_here_eV": {"r²SCAN": 2.03, "PBEsol": 1.92, "RPBE": 1.8}}, {"defect": "H as an interstitial", "searched": {"PET-MAD": {"starts": 18, "forms": 1, "paths": 12}, "r²SCAN": {"forms": 1, "paths": 2, "further_tops_looked_at": 1}}, "forms": [{"form": "A", "H": {"neighbours_A": {"Mo": [1.83, 1.83, 1.83, 1.83]}, "next_atom_beyond_those_A": 2.85, "Voronoi_volume_A3": 8.8, "Bader_charge_e": -0.56}, "over_the_lowest_form_eV": {"r²SCAN": 0.0}}], "lowest_form_over_the_lowest_state_of_H_here_eV": {"r²SCAN": 0.0, "PBEsol": 0.0, "RPBE": 0.0}, "main_hops": [{"hop": 1, "between_forms": ["A", "A"], "atoms_that_move_A": [["H", 1.11]], "H_at_the_top": {"neighbours_A": {"Mo": [1.77, 1.77, 1.82]}, "next_atom_beyond_those_A": 2.28, "Voronoi_volume_A3": 8.8, "Bader_charge_e": -0.54}, "top_over_its_two_ends_eV": {"r²SCAN": [0.17, 0.17]}, "top_over_the_lowest_form_eV": {"r²SCAN": 0.17}}], "lowest_route_in_any_direction": {"hops_in_a_repeat": 3, "repeat_A": 2.74, "highest_hop": 1, "migration_barrier_eV": {"r²SCAN": 0.17, "PBEsol": 0.16, "RPBE": 0.16}}}], "at_the_boundary": [{"defect": "H on a site", "searched": {"PET-MAD": {"starts": 23, "forms": 9}, "r²SCAN": {"forms": 3}}, "forms": [{"form": "A", "H": {"height_A": 0.49, "neighbours_A": {"Mo": [1.95, 2.08, 2.14, 2.15, 2.46]}, "next_atom_beyond_those_A": 3.38, "Voronoi_volume_A3": 13.0, "from_the_nearest_Mo_site_A": 1.39, "Bader_charge_e": -0.47}, "over_the_lowest_form_eV": {"r²SCAN": 0.0}}], "lowest_form_over_the_lowest_state_of_H_here_eV": {"r²SCAN": 1.47, "PBEsol": 1.45, "RPBE": 1.36}}, {"defect": "H as an interstitial", "searched": {"PET-MAD": {"starts": 107, "forms": 39, "paths": 429}, "r²SCAN": {"forms": 6, "paths": 8, "further_tops_looked_at": 7}}, "forms": [{"form": "A", "H": {"height_A": 0.61, "neighbours_A": {"Mo": [2.03, 2.04, 2.05, 2.12, 2.35, 2.54]}, "next_atom_beyond_those_A": 2.92, "Voronoi_volume_A3": 10.6, "Bader_charge_e": -0.46}, "over_the_lowest_form_eV": {"r²SCAN": 0.0}}, {"form": "B", "H": {"height_A": 0.81, "neighbours_A": {"Mo": [1.95, 2.03, 2.03, 2.06, 2.21]}, "next_atom_beyond_those_A": 3.04, "Voronoi_volume_A3": 10.9, "Bader_charge_e": -0.48}, "over_the_lowest_form_eV": {"r²SCAN": 0.06}}, {"form": "C", "H": {"height_A": 0.12, "neighbours_A": {"Mo": [1.9, 1.92, 1.96, 1.99]}, "next_atom_beyond_those_A": 2.65, "Voronoi_volume_A3": 10.6, "Bader_charge_e": -0.49}, "over_the_lowest_form_eV": {"r²SCAN": 0.27}}, {"form": "D", "H": {"height_A": 1.33, "neighbours_A": {"Mo": [1.92, 1.94, 2.02, 2.12, 2.21, 2.49]}, "next_atom_beyond_those_A": 3.24, "Voronoi_volume_A3": 9.5, "Bader_charge_e": -0.51}, "over_the_lowest_form_eV": {"r²SCAN": 0.34}}, {"form": "E", "H": {"height_A": 0.46, "neighbours_A": {"Mo": [1.84, 1.85, 1.85, 1.88]}, "next_atom_beyond_those_A": 2.54, "Voronoi_volume_A3": 9.4, "Bader_charge_e": -0.56}, "over_the_lowest_form_eV": {"r²SCAN": 0.54}}], "lowest_form_over_the_lowest_state_of_H_here_eV": {"r²SCAN": 0.0, "PBEsol": 0.0, "RPBE": 0.0}, "main_hops": [{"hop": 1, "between_forms": ["A", "B"], "atoms_that_move_A": [["H", 1.53]], "H_at_the_top": {"height_A": 0.66, "neighbours_A": {"Mo": [1.94, 1.95, 2.0, 2.23]}, "next_atom_beyond_those_A": 2.69, "Voronoi_volume_A3": 11.2, "Bader_charge_e": -0.45}, "top_over_its_two_ends_eV": {"r²SCAN": [0.15, 0.09]}, "top_over_the_lowest_form_eV": {"r²SCAN": 0.15}}, {"hop": 2, "between_forms": ["A", "B"], "atoms_that_move_A": [["H", 1.87]], "H_at_the_top": {"height_A": 0.94, "neighbours_A": {"Mo": [1.87, 1.93, 1.98]}, "next_atom_beyond_those_A": 2.54, "Voronoi_volume_A3": 11.0, "Bader_charge_e": -0.46}, "top_over_its_two_ends_eV": {"r²SCAN": [0.26, 0.2]}, "top_over_the_lowest_form_eV": {"r²SCAN": 0.26}}, {"hop": 3, "between_forms": ["A", "C"], "atoms_that_move_A": [["H", 1.74]], "H_at_the_top": {"height_A": 0.05, "neighbours_A": {"Mo": [1.9, 1.9, 1.98, 2.24, 2.38]}, "next_atom_beyond_those_A": 3.04, "Voronoi_volume_A3": 10.7, "Bader_charge_e": -0.46}, "top_over_its_two_ends_eV": {"r²SCAN": [0.33, 0.07]}, "top_over_the_lowest_form_eV": {"r²SCAN": 0.33}}, {"hop": 4, "between_forms": ["A", "D"], "atoms_that_move_A": [["H", 2.21]], "H_at_the_top": {"height_A": 0.37, "neighbours_A": {"Mo": [1.77, 1.79, 1.79]}, "next_atom_beyond_those_A": 2.41, "Voronoi_volume_A3": 10.6, "Bader_charge_e": -0.53}, "top_over_its_two_ends_eV": {"r²SCAN": [0.52, 0.18]}, "top_over_the_lowest_form_eV": {"r²SCAN": 0.52}}, {"hop": 5, "between_forms": ["D", "E"], "atoms_that_move_A": [["H", 1.56]], "H_at_the_top": {"height_A": 0.71, "neighbours_A": {"Mo": [1.82, 1.83, 1.88, 2.16, 2.19]}, "next_atom_beyond_those_A": 2.99, "Voronoi_volume_A3": 9.4, "Bader_charge_e": -0.54}, "top_over_its_two_ends_eV": {"r²SCAN": [0.24, 0.04]}, "top_over_the_lowest_form_eV": {"r²SCAN": 0.58}}, {"hop": 6, "between_forms": ["C", "E"], "atoms_that_move_A": [["H", 1.61]], "H_at_the_top": {"height_A": 0.45, "neighbours_A": {"Mo": [1.76, 1.76, 1.92]}, "next_atom_beyond_those_A": 2.22, "Voronoi_volume_A3": 9.8, "Bader_charge_e": -0.51}, "top_over_its_two_ends_eV": {"r²SCAN": [0.53, 0.26]}, "top_over_the_lowest_form_eV": {"r²SCAN": 0.8}}], "lowest_route_along_[-111]": {"hops_in_a_repeat": 2, "repeat_A": {"[-111]": 2.73, "[2-57]": 0.0}, "highest_hop": 2, "migration_barrier_eV": {"r²SCAN": 0.26, "PBEsol": 0.24, "RPBE": 0.23}}, "lowest_route_along_[2-57]": {"hops_in_a_repeat": 8, "repeat_A": {"[-111]": 4.55, "[2-57]": 9.28}, "highest_hop": 6, "migration_barrier_eV": {"r²SCAN": 0.8, "PBEsol": 0.87, "RPBE": 0.74}}}], "result": {"in the perfect crystal": {"carried_in_r²SCAN_by": "H as an interstitial", "activation_energy_eV": {"r²SCAN": 0.17, "PBEsol": 0.16, "RPBE": 0.16}}, "along [-111]": {"carried_in_r²SCAN_by": "H as an interstitial", "activation_energy_eV": {"r²SCAN": 0.26, "PBEsol": 0.24, "RPBE": 0.23}}, "along [2-57]": {"carried_in_r²SCAN_by": "H as an interstitial", "activation_energy_eV": {"r²SCAN": 0.8, "PBEsol": 0.87, "RPBE": 0.74}}, "segregation_energy_eV_negative_if_bound": {"r²SCAN": -0.78, "PBEsol": -0.82, "RPBE": -0.73}, "easiest_top_over_the_lowest_state_in_the_perfect_crystal_eV": {"r²SCAN": -0.52, "PBEsol": -0.58, "RPBE": -0.5}, "easiest_direction_less_the_perfect_crystal_eV": {"r²SCAN": 0.09, "PBEsol": 0.08, "RPBE": 0.07}, "agreement": "The methods agree on the sign. In r²SCAN, PBEsol and RPBE the activation energy is higher along the boundary. They span 0.02 eV, or 22% of the largest.", "with_the_segregation_energy_counted": {"about": "That difference plus the segregation energy is the change in the activation energy of the flux of H, while it's dilute and in equilibrium with the perfect crystal. A strongly bound one soon fills its sites, and then gains less.", "easiest_direction_less_the_perfect_crystal_eV": {"r²SCAN": -0.69, "PBEsol": -0.74, "RPBE": -0.66}, "agreement": "The methods agree on the sign. In r²SCAN, PBEsol and RPBE that flux has a lower activation energy along the boundary. They span 0.08 eV, or 11% of the largest."}, "log10_rates": {"about": "The common logarithm of (kT/h) exp(−E/kT), per second, with that activation energy as E. The prefactor is assumed, and entropies and correlation are left out, so it may be off by a few powers of ten.", "at_100_C": {"easiest direction": {"r²SCAN": 9.4, "PBEsol": 9.6, "RPBE": 9.8, "spread": 0.4}, "perfect crystal": {"r²SCAN": 10.6, "PBEsol": 10.7, "RPBE": 10.7, "spread": 0.1}}, "at_400_C": {"easiest direction": {"r²SCAN": 11.2, "PBEsol": 11.4, "RPBE": 11.4, "spread": 0.2}, "perfect crystal": {"r²SCAN": 11.9, "PBEsol": 11.9, "RPBE": 11.9, "spread": 0.0}}}}, "structures": {"of": "H as an interstitial, at the boundary, relaxed in r²SCAN", "cell_A": [[10.9146, 0.0, 0.0], [-4.5478, 9.2756, 0.0], [0.0, 0.0, 25.2111]], "boundary_at_z_A": 12.61, "symbols": "Mo Mo Mo Mo Mo Mo Mo Mo Mo Mo Mo Mo Mo Mo Mo Mo Mo Mo Mo Mo Mo Mo Mo Mo Mo Mo Mo Mo Mo Mo Mo Mo Mo Mo Mo Mo Mo Mo Mo Mo Mo Mo Mo Mo Mo Mo Mo Mo Mo Mo Mo Mo Mo Mo Mo Mo Mo Mo Mo Mo Mo Mo Mo Mo Mo Mo Mo Mo Mo Mo Mo Mo Mo Mo Mo Mo Mo Mo Mo Mo Mo Mo Mo Mo Mo Mo Mo Mo Mo Mo Mo Mo Mo Mo Mo Mo Mo Mo Mo Mo Mo Mo Mo Mo Mo Mo Mo Mo Mo Mo Mo Mo Mo Mo Mo Mo Mo Mo Mo Mo Mo Mo Mo Mo Mo Mo Mo Mo Mo Mo Mo Mo Mo Mo Mo Mo Mo Mo Mo Mo Mo Mo Mo Mo Mo Mo Mo Mo Mo Mo Mo Mo Mo Mo Mo Mo Mo Mo Mo Mo H", "lowest_form_A": [[1.45, 1.66, 0.62], [0.68, 4.21, 0.9], [2.59, 6.84, 1.72], [2.14, 2.2, 23.5], [1.14, 8.85, 24.31], [1.9, 6.3, 24.59], [4.18, 1.66, 0.62], [3.41, 4.21, 0.9], [5.32, 6.84, 1.72], [4.87, 2.2, 23.5], [3.86, 8.85, 24.31], [4.63, 6.3, 24.59], [6.9, 1.66, 0.62], [6.14, 4.21, 0.9], [8.05, 6.84, 1.72], [7.6, 2.2, 23.5], [6.59, 8.85, 24.31], [7.36, 6.3, 24.59], [9.63, 1.66, 0.62], [8.87, 4.21, 0.9], [10.78, 6.84, 1.72], [10.32, 2.2, 23.5], [9.32, 8.85, 24.31], [10.09, 6.3, 24.59], [1.56, 9.24, 2.33], [2.46, 2.52, 2.94], [1.6, 4.97, 3.46], [3.4, 7.48, 4.16], [1.58, 0.71, 4.77], [0.65, 3.21, 5.37], [2.5, 5.7, 5.97], [1.57, 8.21, 6.64], [2.5, 1.42, 7.23], [1.58, 3.92, 7.83], [0.67, 6.42, 8.45], [2.47, 8.92, 9.15], [0.69, 2.11, 9.66], [2.51, 4.66, 10.28], [1.48, 7.06, 10.9], [2.45, 0.4, 11.65], [1.72, 2.96, 11.99], [2.19, 7.61, 13.23], [2.95, 5.07, 13.49], [1.04, 2.44, 14.33], [2.06, 0.03, 14.95], [1.17, 6.75, 15.55], [2.02, 4.3, 16.06], [0.23, 1.8, 16.77], [2.06, 8.56, 17.39], [2.97, 6.06, 17.98], [1.12, 3.58, 18.57], [2.06, 1.06, 19.24], [1.12, 7.85, 19.84], [2.04, 5.35, 20.44], [2.95, 2.84, 21.05], [1.16, 0.34, 21.76], [2.92, 7.16, 22.27], [1.11, 4.61, 22.88], [4.29, 9.24, 2.33], [5.19, 2.52, 2.94], [4.33, 4.97, 3.46], [6.13, 7.48, 4.16], [4.31, 0.71, 4.77], [3.38, 3.21, 5.37], [5.23, 5.7, 5.97], [4.3, 8.21, 6.64], [5.23, 1.42, 7.23], [4.31, 3.92, 7.83], [3.4, 6.42, 8.45], [5.2, 8.93, 9.15], [3.43, 2.11, 9.66], [5.23, 4.66, 10.28], [4.21, 7.06, 10.89], [5.23, 0.41, 11.68], [4.45, 2.97, 11.98], [4.91, 7.61, 13.22], [5.68, 5.07, 13.49], [3.78, 2.44, 14.34], [4.82, 0.03, 14.97], [3.9, 6.75, 15.55], [4.75, 4.3, 16.06], [2.96, 1.79, 16.78], [4.78, 8.57, 17.38], [5.7, 6.06, 17.98], [3.85, 3.58, 18.58], [4.79, 1.06, 19.25], [3.85, 7.85, 19.84], [4.77, 5.35, 20.44], [5.68, 2.84, 21.05], [3.88, 0.34, 21.76], [5.65, 7.16, 22.27], [3.84, 4.61, 22.88], [7.02, 9.24, 2.33], [7.92, 2.52, 2.94], [7.06, 4.97, 3.46], [8.86, 7.48, 4.16], [7.03, 0.71, 4.77], [6.11, 3.21, 5.37], [7.96, 5.7, 5.97], [7.02, 8.21, 6.63], [7.96, 1.42, 7.23], [7.04, 3.92, 7.83], [6.13, 6.42, 8.44], [7.92, 8.93, 9.14], [6.16, 2.11, 9.66], [7.96, 4.66, 10.28], [6.94, 7.06, 10.89], [7.94, 0.42, 11.7], [7.18, 2.96, 11.99], [7.63, 7.61, 13.22], [8.41, 5.07, 13.49], [6.51, 2.44, 14.33], [7.53, 0.03, 14.94], [6.63, 6.75, 15.55], [7.48, 4.3, 16.06], [5.69, 1.8, 16.78], [7.51, 8.57, 17.38], [8.43, 6.06, 17.98], [6.58, 3.58, 18.58], [7.52, 1.06, 19.25], [6.58, 7.85, 19.84], [7.5, 5.35, 20.44], [8.41, 2.84, 21.05], [6.61, 0.34, 21.76], [8.38, 7.16, 22.27], [6.57, 4.61, 22.88], [9.75, 9.24, 2.33], [10.65, 2.52, 2.94], [9.79, 4.98, 3.45], [11.59, 7.48, 4.16], [9.76, 0.71, 4.77], [8.84, 3.21, 5.37], [10.69, 5.7, 5.97], [9.75, 8.21, 6.64], [10.69, 1.42, 7.23], [9.77, 3.92, 7.83], [8.85, 6.42, 8.44], [10.66, 8.92, 9.14], [8.88, 2.11, 9.66], [10.69, 4.66, 10.28], [9.66, 7.06, 10.89], [10.66, 0.41, 11.7], [9.9, 2.96, 11.99], [10.35, 7.62, 13.23], [11.14, 5.08, 13.49], [9.23, 2.44, 14.32], [10.25, 0.03, 14.94], [9.36, 6.75, 15.55], [10.21, 4.3, 16.06], [8.41, 1.8, 16.77], [10.24, 8.56, 17.39], [11.16, 6.06, 17.98], [9.31, 3.58, 18.58], [10.24, 1.06, 19.24], [9.3, 7.85, 19.84], [10.23, 5.35, 20.44], [11.14, 2.84, 21.05], [9.34, 0.34, 21.76], [11.11, 7.16, 22.27], [9.3, 4.61, 22.88], [3.88, 0.38, 13.21]], "top_of_the_easiest_route_A": [[1.45, 1.66, 0.62], [0.68, 4.21, 0.9], [2.59, 6.84, 1.72], [2.14, 2.2, 23.5], [1.14, 8.85, 24.31], [1.9, 6.3, 24.59], [4.18, 1.66, 0.62], [3.41, 4.21, 0.9], [5.32, 6.84, 1.72], [4.87, 2.2, 23.5], [3.86, 8.85, 24.31], [4.63, 6.3, 24.59], [6.9, 1.66, 0.62], [6.14, 4.21, 0.9], [8.05, 6.84, 1.72], [7.6, 2.2, 23.5], [6.59, 8.85, 24.31], [7.36, 6.3, 24.59], [9.63, 1.66, 0.62], [8.87, 4.21, 0.9], [10.78, 6.84, 1.72], [10.32, 2.2, 23.5], [9.32, 8.85, 24.31], [10.09, 6.3, 24.59], [1.56, 9.24, 2.33], [2.46, 2.52, 2.94], [1.6, 4.97, 3.45], [3.4, 7.48, 4.16], [1.58, 0.71, 4.77], [0.66, 3.21, 5.37], [2.5, 5.7, 5.97], [1.57, 8.21, 6.63], [2.51, 1.42, 7.23], [1.58, 3.92, 7.83], [0.67, 6.42, 8.44], [2.47, 8.93, 9.14], [0.7, 2.11, 9.66], [2.51, 4.66, 10.28], [1.48, 7.06, 10.89], [2.48, 0.4, 11.68], [1.71, 2.98, 11.99], [2.19, 7.61, 13.22], [2.95, 5.07, 13.5], [1.01, 2.45, 14.32], [2.06, 0.01, 14.94], [1.17, 6.75, 15.55], [2.02, 4.3, 16.06], [0.22, 1.79, 16.77], [2.05, 8.56, 17.38], [2.97, 6.06, 17.98], [1.12, 3.57, 18.58], [2.05, 1.06, 19.25], [1.12, 7.85, 19.84], [2.04, 5.35, 20.44], [2.95, 2.84, 21.05], [1.15, 0.34, 21.76], [2.92, 7.16, 22.27], [1.11, 4.61, 22.88], [4.29, 9.24, 2.33], [5.19, 2.52, 2.94], [4.33, 4.97, 3.45], [6.13, 7.48, 4.16], [4.31, 0.71, 4.77], [3.38, 3.21, 5.37], [5.23, 5.7, 5.97], [4.3, 8.21, 6.63], [5.24, 1.42, 7.23], [4.31, 3.92, 7.83], [3.4, 6.42, 8.44], [5.2, 8.93, 9.14], [3.43, 2.11, 9.66], [5.24, 4.66, 10.28], [4.21, 7.06, 10.89], [5.23, 0.41, 11.68], [4.45, 2.96, 11.99], [4.92, 7.61, 13.22], [5.68, 5.06, 13.5], [3.77, 2.46, 14.34], [4.82, 0.02, 14.95], [3.89, 6.75, 15.55], [4.75, 4.3, 16.07], [2.95, 1.79, 16.78], [4.78, 8.56, 17.38], [5.7, 6.06, 17.99], [3.85, 3.58, 18.58], [4.78, 1.06, 19.25], [3.84, 7.85, 19.84], [4.76, 5.35, 20.44], [5.68, 2.84, 21.05], [3.88, 0.34, 21.76], [5.65, 7.16, 22.27], [3.84, 4.61, 22.88], [7.02, 9.24, 2.33], [7.92, 2.52, 2.94], [7.06, 4.97, 3.45], [8.86, 7.48, 4.16], [7.04, 0.71, 4.77], [6.11, 3.21, 5.37], [7.96, 5.7, 5.97], [7.03, 8.21, 6.64], [7.96, 1.42, 7.23], [7.04, 3.92, 7.83], [6.13, 6.42, 8.44], [7.92, 8.92, 9.13], [6.16, 2.11, 9.66], [7.96, 4.66, 10.28], [6.94, 7.07, 10.88], [7.94, 0.42, 11.7], [7.18, 2.96, 11.99], [7.63, 7.58, 13.22], [8.41, 5.06, 13.51], [6.5, 2.44, 14.33], [7.53, 0.03, 14.94], [6.62, 6.76, 15.55], [7.48, 4.3, 16.07], [5.68, 1.79, 16.77], [7.5, 8.56, 17.4], [8.43, 6.06, 17.98], [6.58, 3.57, 18.58], [7.51, 1.06, 19.25], [6.57, 7.85, 19.84], [7.5, 5.35, 20.44], [8.41, 2.84, 21.06], [6.61, 0.34, 21.76], [8.38, 7.16, 22.27], [6.57, 4.61, 22.88], [9.75, 9.24, 2.33], [10.65, 2.52, 2.94], [9.79, 4.97, 3.45], [11.59, 7.48, 4.16], [9.76, 0.71, 4.77], [8.84, 3.21, 5.37], [10.69, 5.7, 5.97], [9.76, 8.21, 6.63], [10.69, 1.42, 7.23], [9.77, 3.92, 7.83], [8.86, 6.42, 8.44], [10.66, 8.92, 9.14], [8.88, 2.11, 9.66], [10.7, 4.66, 10.28], [9.67, 7.06, 10.89], [10.66, 0.41, 11.69], [9.9, 2.96, 11.99], [10.38, 7.61, 13.23], [11.13, 5.09, 13.49], [9.22, 2.44, 14.32], [10.25, 0.03, 14.94], [9.35, 6.75, 15.55], [10.21, 4.3, 16.06], [8.41, 1.79, 16.77], [10.23, 8.56, 17.38], [11.16, 6.06, 17.98], [9.31, 3.57, 18.58], [10.24, 1.06, 19.25], [9.3, 7.85, 19.84], [10.22, 5.35, 20.44], [11.14, 2.84, 21.05], [9.34, 0.34, 21.76], [11.1, 7.16, 22.27], [9.3, 4.61, 22.88], [2.9, 0.93, 13.55]]}, "run_times": ["search for forms and paths on the learned potential PET-MAD, 16 runs (128 to 161 atoms): 3 to 400 s each on 8 vCPUs (AMD EPYC, Intel Xeon).", "search for forms and paths on the learned potential PET-MAD (161 atoms): 2,899 s on 16 vCPUs (Intel Xeon).", "r²SCAN relaxations of forms, paths and saddles in the DFT code, 18 runs (160 to 161 atoms): 140 to 2,141 s each on 16 vCPUs (AMD EPYC, AMD EPYC 9755, Intel Xeon, Intel Xeon 6975P-C, Intel Xeon Platinum 8488C).", "r²SCAN single point, with a search for lower electronic states, in the DFT code, 13 runs (160 to 161 atoms): 47 to 59 s each on one H100.", "PBEsol stresses of the perfect crystal, for its lattice, in the DFT code (1 atoms): 5 s on 16 vCPUs (AMD EPYC).", "PBEsol single point, with a search for lower electronic states, in the DFT code, 6 runs (160 to 161 atoms): 28 to 36 s each on one H100.", "RPBE stresses of the perfect crystal, for its lattice, in the DFT code (1 atoms): 4 s on 16 vCPUs (AMD EPYC).", "RPBE single point, with a search for lower electronic states, in the DFT code, 6 runs (160 to 161 atoms): 29 to 38 s each on one H100.", "r²SCAN relaxations of forms, paths and saddles in the DFT code, 5 runs (128 to 129 atoms): 92 to 559 s each on 8 vCPUs (AMD EPYC).", "r²SCAN single point, with a search for lower electronic states, in the DFT code, 2 runs (128 atoms): 387 to 476 s each on 16 vCPUs (AMD EPYC).", "PBEsol single point, with a search for lower electronic states, in the DFT code, 3 runs (128 to 129 atoms): 30 to 31 s each on one H200.", "RPBE single point, with a search for lower electronic states, in the DFT code, 3 runs (128 to 129 atoms): 20 to 23 s each on one H200.", "r²SCAN single point, with a search for lower electronic states, in the DFT code, 2 runs (129 atoms): 32 to 33 s each on one H200.", "PBEsol single point, with a search for lower electronic states, in the DFT code (128 atoms): 217 s on 16 vCPUs (AMD EPYC).", "RPBE single point, with a search for lower electronic states, in the DFT code (128 atoms): 160 s on 16 vCPUs (AMD EPYC)."]}